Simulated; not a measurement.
{"formula": "Ra2PdO3", "space_group": "Immm", "property": "orbital make-up of the electronic states", "method": {"name": "r²SCAN, with Löwdin's projections of the states", "program": "our DFT code", "known_error": "In our tests on 61 crystals, our DFT code and VASP agreed within 0.05 eV on a centre and 1 point on a share nine times in ten, but another choice of orbitals often changes a share by 10 to 60% of itself, and typically moves a centre by 0.1 eV, or by 0.3 for an early metal's d and 0.7 for a metal's p."}, "notes": ["Our DFT code projects the states on free atoms' orbitals, made orthogonal by Löwdin's method, and our own script averages over energy, so counts and shares are approximate.", "A shell's centre is the mean energy of the middle 80% of its filled states, over all its element's atoms, and its marks are the means around their 10% and 90% points. Its count includes its share of the bonds, so a formally empty shell has one too.", "What a shell has below the lowest energy that is counted, as in the 2s bands of N, O and F, is left out, so its count can be short.", "Energies are from the valence-band top, and states are counted down to −12 eV. A shell may have gaps between its marks, so its centre is a mean and needn't be a level. Weight in a distant band can pull a mark far out, and the centre too.", "The shares of the highest filled and the lowest empty state are means over any states that are degenerate with them. Those within 0.3 eV can differ, since a flatter band nearby can outweigh that state.", "The rest of the states lies in shells that aren't named, such as most elements' outer s, or in no orbital, as between the atoms. Most metals' empty p shells aren't projected on, so their neighbours' counts and shares take in part of that weight.", "The empty d shell of Ra is projected on for the shares, and not for the counts.", "The d shell of Ra is wide enough to take in part of the neighbours' states, so its weight in the filled states can be too high.", "The values leave out spin–orbit coupling.", "The remaining notes are on the crystal's structure and ground state.", "Nearly all the compounds of Ra from which the hull is built are copies of like elements' compounds, so a missing competing phase is likelier than usual."], "caution": "The crystal's structure or ground state is in some doubt; see the notes after the results.", "values": {"filled_shells": {"Pd 4d": {"electrons_per_atom": 8.6, "centre_eV": -2.77, "lower_mark_eV": -4.9, "upper_mark_eV": -0.7}, "O 2p": {"electrons_per_atom": 5.3, "centre_eV": -2.56, "lower_mark_eV": -5.2, "upper_mark_eV": -0.8}}, "shares_within_0.3_eV_of_the_valence_band_top_percent": {"O 2p": 55, "Pd 4d": 37, "Ra 6d": 2, "the rest": 5}, "shares_within_0.3_eV_of_the_conduction_band_bottom_percent": {"Pd 4d": 53, "O 2p": 22, "Ra 6d": 4, "the rest": 20}, "shares_of_the_highest_filled_state_percent": {"O 2p": 58, "Pd 4d": 35, "Ra 6d": 1, "the rest": 5}, "shares_of_the_lowest_empty_state_percent": {"Pd 4d": 57, "O 2p": 17, "Ra 6d": 3, "the rest": 23}}, "structure": {"cell": {"a": 4.002, "b": 4.154, "c": 13.623}, "sites": [["Ra", "4i", 0, 0, 0.3554], ["Pd", "2a", 0, 0, 0], ["O", "2d", 0.5, 0, 0.5], ["O", "4i", 0, 0, 0.1515]], "relaxed_in": "r²SCAN", "starting_structure": "a guess, made by putting other elements into another crystal's structure, with its cell estimated from like compounds, by learned potentials and a fit to DFT's volumes"}, "ground_state": {"method": "r²SCAN", "program": "our DFT code", "energy_above_hull_meV_per_atom": 0, "magnetic_order": "none"}, "notes_on_the_results": {"notes": ["The remaining notes are on the crystal's structure and ground state.", "In r²SCAN, a gap as narrow as this crystal's is often half the real one, or less."]}, "run_times": {"this_property": ["Our DFT code, r²SCAN single point with density of states, 2 runs (6 atoms, 8×8×8 k-mesh, 15×15×15 k-mesh for the density of states): 22 to 31 s each on 16 vCPUs (Intel Xeon).", "Of these, the runs added for the analysis of the shells (methods run: r²SCAN) used 8.3 vCPU-minutes.", "Of these, the runs added for the analysis of the band edges (methods run: r²SCAN) used 5.9 vCPU-minutes.", "A calculation may also rest on runs that weren't added for it."]}}